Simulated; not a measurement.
{"formula": "Rb2Ta3S6", "space_group": "Cmc2_1", "property": "plasma frequency and Fermi velocity", "method": {"name": "r²SCAN", "program": "The DFT code and BoltzTraP2 26.3.1", "known_error": "In our tests on 28 metals, its plasma frequencies missed the measured ones by 13% in the median and were mostly too high, most of all in the magnets Fe and FeSn, at 1.7 and 2.6 times the measured."}, "notes": ["BoltzTraP2 interpolated the bands from 366 irreducible k-points. The sums over the Fermi surface are at 300 K, without spin–orbit coupling. The plasma frequency is Drude's, unscreened. All electrons are taken to have one mean free path λ, which isn't calculated. Correlations that make electrons heavier are left out."], "values": {"plasma_frequency_eV": 2.0, "rms_fermi_velocity_1e5_m_per_s": 3.5, "resistivity_times_mean_free_path_1e-16_ohm_m2": 45.0, "lowest_plasma_frequency_eV": 0.43, "highest_plasma_frequency_eV": 2.55, "resistivity_times_mean_free_path_along_best_axis_1e-16_ohm_m2": 27.8, "resistivity_times_mean_free_path_along_worst_axis_1e-16_ohm_m2": 563}, "structure": {"cell": {"a": 3.428, "b": 17.485, "c": 16.424}, "sites": [["Rb", "4a", 0, 0.0474, 0], ["Rb", "4a", 0, 0.2896, 0.0038], ["Ta", "4a", 0, 0.0561, 0.2505], ["Ta", "4a", 0, 0.2774, 0.7508], ["Ta", "4a", 0, 0.3894, 0.2545], ["S", "4a", 0, 0.1639, 0.6611], ["S", "4a", 0, 0.1675, 0.1565], ["S", "4a", 0, 0.167, 0.3432], ["S", "4a", 0, 0.1673, 0.8474], ["S", "4a", 0, 0.4969, 0.8447], ["S", "4a", 0, 0.4991, 0.1588]], "relaxed_in": "r²SCAN", "starting_structure": "a guess, made by putting other elements into another crystal's structure, and relaxing or resizing it with learned potentials"}, "ground_state": {"method": "r²SCAN", "program": "dft", "energy_above_hull_meV_per_atom": 0, "magnetic_order": "none"}, "notes_on_the_results": {"notes": ["The plasma frequency is 2.55 eV along a, 2.31 along b and 0.43 along c, with a root mean square of 2.00. On their own k-mesh, these sums have 0.28 states per eV and atom at the Fermi level.", "The resistivity times λ is 27.8 × 10⁻¹⁶ Ω m² along a, 34.6 along b and 563 along c, with a harmonic mean of 45.0.", "The remaining notes are on the crystal's structure and ground state.", "The crystal's relaxation began in space group Cc with 22 atoms in the primitive cell, and ended within 0.03 Å of the higher symmetry of space group Cmc2_1.", "The ground state's Fermi level lies about 0.7 eV below a gap of about 1.0 eV, with 2 holes between them for every 22 atoms."]}, "run_times": {"this_property": ["r²SCAN single point with band energies, 5 runs (22 atoms, 96 k-points): from 44 s (bands at 54 k-points) to 3.3 min (bands at 320 k-points) on 16 vCPUs (Intel Xeon), summing to 10 min.", "BoltzTraP2, band interpolation and Boltzmann transport, 3 runs (22 atoms, 6 bands): from 2 s (54 irreducible k-points) to 2 s (366 irreducible k-points) on 4 vCPUs (AMD EPYC), summing to 6 s.", "Together these used 2.8 vCPU-hours."]}}